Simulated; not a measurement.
{"material": "P4/nmm ZrSiS(001) on Ama2 Sr₂GeSe₄(100)", "family": "metals on semiconductors and insulators", "design": {"substrate": "Sr2GeSe4", "film": "ZrSiS", "fit": 1}, "method": "One abrupt interface between two stoichiometric slabs in vacuum, at 0 K, with the film strained to the substrate. Indices are on the axes of each space group's standard setting. Each crystal was relaxed beforehand in r²SCAN+rVV10 in VASP. The learned potential PET-MAD ranked its faces and endings, and with D3 chose the arrangement, and but for magnetic metals and some other magnets set the film's thinning and inner displacements and each slab's far face, which DFT holds as they are. r²SCAN+rVV10 in our DFT code (PAW, 480 eV, dipole correction) relaxed up to 6 Å on each side of the interface, and the same atoms of each slab alone, for up to three pairs of endings. The values are those of the pair with the highest work of separation less the cost of its two cuts, which is the potential's less what the bare slabs gain in DFT. Band edges are those of the unstrained bulk crystals in HSE06, plus any spin–orbit shift from r²SCAN in VASP, lined up by the atoms' potentials in each slab's middle, and followed to the interface along any field there.", "check_against_measurements": {"summary": "The barriers were compared with published measurements on 249 pairs, whatever face was measured and with a pair's two barriers related by its measured gap, and were 0.45 eV off for electrons and 0.53 for holes (root mean square), with the largest misses on wide gaps. Their differences between two substrates under one metal beat predicting none, though for electrons only narrowly without the gaps of over 5 eV, but those between two metals on one substrate didn't: they were 0.44 eV off against 0.38, though 70% of those measured at 0.2 eV or more had the right sign. The works were compared with those of 62 pairs, mostly from liquid drops on ceramics or glass and then raised by 28% (the median by which the solid metals' calculated surface energies exceed their liquids' measured surface tensions), and were 0.76 J/m² too high on average, most of all on nitrides, SiC and diamond, and their differences were worse than predicting none (1.04 against 0.54 J/m²). The dipole is unchecked. Where two metals' barriers were calculated to differ by 0.65 eV or more, the measured difference was typically a third of that, so a ranking of metals is the calculation's, and may not hold in real contacts. The 25 electron barriers that were calculated at 0.6 eV or less, with 1.5 eV or more for holes, were 0.5 eV too low on average. About a fifth of the library was added after this comparison: most of its magnets, ordered alloys and semimetals, every crystal of over 24 atoms, and those with Pr, Nd or a noble gas. Eleven electron barriers with those metals, seven of them Cr's, were then 0.77 eV off, or 0.43 without Cr on BN, which was 2.2 eV too low. Three more were stopped unfinished.", "properties": {"electron barrier": {"bar": "missed, with an error in a change of substrate of 0.63 eV, against a bar of 0.40 and 1.31 for predicting no change", "least_change_taken_as_resolved": "0.65 eV"}, "hole barrier": {"bar": "missed, with an error in a change of substrate of 0.80 eV, against a bar of 0.40 and 1.71 for predicting no change", "least_change_taken_as_resolved": "0.8 eV"}}, "failed": {"a barrier's change between two metals on one substrate": "an error of 0.44 eV, against a bar of 0.40 and 0.38 for predicting no change", "work of separation": "an error in a change of 1.04 J/m², against a bar of 0.45 and 0.54 for predicting no change"}}, "known_limit": "Against measurements of liquid metals on crystals with a gap, this method's works of separation did worse than predicting no change. They are those of ideal, clean faces, and can be many times the measured ones, above all on diamond, SiC and nitrides.", "warnings": ["Sr₂GeSe₄'s bare levels, and so the dipole, are those of its partly filled plane, and may be far from a real surface's.", "Nothing tests whether the two crystals would react, or whether this interface could be grown. Other faces, endings or oxygen contents can give very different values."], "caution": "Some of these results are doubtful; see the notes after them.", "substrate": {"formula": "Sr2GeSe4", "space_group": "Ama2", "lattice_lengths_A": [10.294, 10.559, 7.439], "face": "(100)", "cells_in_the_ending": 2, "outer_planes_before_relaxing": "Sr, Se₂ at 0.6 Å, Sr₂Ge₂Se₄ at 2.6 Å", "hse06_gap_eV": 2.63, "r2scan_rvv10_gap_without_spin_orbit_coupling_eV": 2.13, "spin_orbit_coupling_included": true, "bare_ionisation_energy_eV": 5.09, "bare_electron_affinity_eV": 2.46}, "film": {"formula": "ZrSiS", "space_group": "P4/nmm", "lattice_lengths_A": [3.544, 3.544, 8.116], "face": "(001)", "cells_in_the_ending": 1, "outer_planes_before_relaxing": "S, Zr at 0.9 Å", "note": "The lattice lengths are the unstrained crystal's, and the bare levels the strained film's.", "bare_work_function_eV": 4.84}, "fit": "6 cells of ZrSiS(001) on 2 of Sr₂GeSe₄(100), with [100] along [001], in 78.6 Å² and 128 atoms; the film is strained by +5.0% and −0.7% in the plane and −1.3% along its normal", "values": {"electron_barrier_eV": 1.76, "hole_barrier_eV": 0.88, "work_of_separation_J_per_m2": 0.35, "shortest_distance_across_A": 3.02, "interface_dipole_eV": 0.62}, "standard_errors": {}, "definitions": {"electron_barrier_eV": "The substrate's conduction edge less the Fermi level.", "hole_barrier_eV": "The Fermi level less the substrate's valence edge.", "work_of_separation_J_per_m2": "The energy to part the interface into two relaxed slabs, with the film still strained.", "shortest_distance_across_A": "The shortest distance between an atom of the substrate and one of the film.", "interface_dipole_eV": "How far joining raises the film's levels against the substrate's, from where a common vacuum level puts them."}, "search": ["the learned potential PET-MAD, with D3's dispersion, relaxed 32 placings, and has a work of separation of 0.37 J/m² for this one", "Sr₂GeSe₄(100) is made neutral by a partly filled outer plane, and ends, before relaxing and in 2 cells of its face, in Sr, Se₂ at 0.6 Å, Sr₂Ge₂Se₄ at 2.6 Å", "ZrSiS ends, before relaxing and in one cell of its face, in S, Zr at 0.9 Å"], "other_endings": [], "bonding": "shortest distance across 3.02 Å (S–Sr, the film's atom first); contacts within 1.17 times their covalent radii and 0.7 Å of both atoms' shortest: S–Sr 2.5 per nm² at 3.02–3.17 Å, Zr–Sr 1.3 per nm² at 3.63 Å", "structure": {"cell_A": [[4.284, 6.081, 0.0], [-8.632, 6.081, 0.0], [0.0, 0.0, 50.4]], "symbols": "Sr Se Se Sr Ge Se Se Sr Ge Se Se Se Se Sr Sr Se Se Sr Ge Se Se Sr Ge Se Se Se Se Sr Sr Se Se Sr Ge Se Se Sr Ge Se Se Se Se Sr Sr Se Se Sr Ge Se Se Sr Ge Se Se Se Se Sr S Zr Si Si Zr S S Zr Si Si Zr S S Zr Si Si Zr S S Zr Si Si Zr S S Zr Si Si Zr S S Zr Si Si Zr S S Zr Si Si Zr S S Zr Si Si Zr S S Zr Si Si Zr S S Zr Si Si Zr S S Zr Si Si Zr S S Zr Si Si Zr S", "substrate_atoms": 56, "positions_from_the_learned_potential_A": [[-8.51, 6.02, 7.07], [-5.49, 6.53, 7.39], [1.46, 6.85, 7.31], [0.64, 4.69, 9.37], [-4.46, 7.77, 9.12], [0.23, 1.73, 9.32], [-4.86, 10.13, 9.2], [-5.51, 4.27, 9.6], [-2.15, 1.95, 9.24], [-2.14, 7.58, 8.86], [-2.49, 4.26, 9.09], [-5.17, 6.9, 11.21], [1.23, 7.05, 11.21], [-4.35, 12.15, 11.76], [-2.14, 6.19, 11.68], [-0.35, 3.5, 12.39], [-2.53, 9.58, 12.39], [-4.61, 8.29, 14.34], [0.35, 4.64, 14.34], [-7.17, 6.77, 14.34], [2.68, 5.08, 14.34], [-2.43, 2.21, 14.34], [-6.11, 4.64, 14.34], [-0.72, 6.77, 14.34], [-3.78, 5.08, 14.34], [-0.35, 3.5, 16.28], [-2.53, 9.58, 16.28], [-8.63, 6.08, 16.91], [-2.17, 6.08, 16.91], [-5.22, 6.93, 17.53], [1.24, 6.93, 17.53], [0.73, 4.53, 19.48], [-4.38, 7.97, 19.48], [0.15, 1.6, 19.48], [-4.75, 10.32, 19.48], [-5.73, 4.53, 19.48], [-2.21, 1.89, 19.48], [-2.02, 7.69, 19.48], [-2.57, 4.23, 19.48], [-5.22, 6.93, 21.43], [1.24, 6.93, 21.43], [-8.52, 6.19, 22.16], [-2.17, 6.08, 22.08], [-0.22, 3.53, 22.61], [-2.55, 9.65, 22.57], [-4.89, 8.43, 24.23], [0.43, 4.69, 24.6], [-7.2, 6.66, 24.94], [2.7, 5.19, 24.75], [-2.29, 2.19, 24.45], [-6.23, 4.55, 24.65], [-0.61, 6.84, 24.53], [-3.88, 4.95, 24.56], [-0.47, 3.57, 26.46], [-2.76, 9.24, 26.36], [-2.27, 6.17, 26.81], [-3.03, 5.36, 43.33], [-2.66, 2.82, 42.42], [-4.1, 3.84, 40.26], [-1.59, 4.34, 40.28], [-3.03, 5.35, 38.13], [-2.66, 2.82, 37.27], [-3.03, 5.36, 35.31], [-2.66, 2.82, 34.46], [-4.11, 3.83, 32.33], [-1.58, 4.33, 32.33], [-3.06, 5.33, 30.26], [-2.68, 2.84, 29.22], [-0.15, 3.33, 43.33], [0.22, 0.8, 42.42], [-1.22, 1.81, 40.26], [1.29, 2.32, 40.28], [-0.15, 3.33, 38.13], [0.21, 0.79, 37.27], [-0.15, 3.33, 35.31], [0.21, 0.79, 34.46], [-1.22, 1.81, 32.29], [1.28, 2.32, 32.31], [-0.15, 3.32, 30.11], [0.21, 0.79, 29.21], [-5.91, 7.39, 43.33], [-5.54, 4.85, 42.42], [-6.98, 5.86, 40.26], [-4.47, 6.37, 40.28], [-5.91, 7.38, 38.13], [-5.54, 4.85, 37.27], [-5.91, 7.38, 35.31], [-5.54, 4.85, 34.46], [-6.98, 5.86, 32.29], [-4.48, 6.38, 32.34], [-5.92, 7.38, 30.16], [-5.51, 4.88, 29.24], [-0.89, 8.4, 43.33], [-0.52, 5.87, 42.42], [-1.96, 6.88, 40.26], [0.55, 7.38, 40.28], [-0.89, 8.4, 38.13], [-0.52, 5.86, 37.27], [-0.89, 8.4, 35.31], [-0.52, 5.86, 34.46], [-1.96, 6.88, 32.32], [0.55, 7.39, 32.32], [-0.88, 8.42, 30.18], [-0.54, 5.92, 29.26], [1.99, 6.37, 43.33], [2.36, 3.84, 42.42], [0.92, 4.85, 40.26], [3.43, 5.36, 40.28], [1.99, 6.37, 38.13], [2.36, 3.83, 37.27], [1.99, 6.37, 35.31], [2.36, 3.84, 34.46], [0.92, 4.85, 32.28], [3.43, 5.35, 32.31], [2.01, 6.38, 30.15], [2.37, 3.84, 29.22], [-3.77, 10.43, 43.33], [-3.4, 7.89, 42.42], [-4.84, 8.9, 40.26], [-2.33, 9.41, 40.28], [-3.77, 10.42, 38.13], [-3.4, 7.89, 37.27], [-3.77, 10.42, 35.31], [-3.4, 7.89, 34.46], [-4.84, 8.91, 32.29], [-2.34, 9.41, 32.31], [-3.76, 10.44, 30.12], [-3.4, 7.81, 29.26]], "relaxed_positions_A": [[-8.51, 6.02, 7.07], [-5.49, 6.53, 7.39], [1.46, 6.85, 7.31], [0.64, 4.69, 9.37], [-4.46, 7.77, 9.12], [0.23, 1.73, 9.32], [-4.86, 10.13, 9.2], [-5.51, 4.27, 9.6], [-2.15, 1.95, 9.24], [-2.14, 7.58, 8.86], [-2.49, 4.26, 9.09], [-5.17, 6.9, 11.21], [1.23, 7.05, 11.21], [-4.35, 12.15, 11.76], [-2.14, 6.19, 11.68], [-0.35, 3.5, 12.39], [-2.53, 9.58, 12.39], [-4.61, 8.29, 14.34], [0.35, 4.64, 14.34], [-7.17, 6.77, 14.34], [2.68, 5.08, 14.34], [-2.43, 2.21, 14.34], [-6.11, 4.64, 14.34], [-0.72, 6.77, 14.34], [-3.78, 5.08, 14.34], [-0.35, 3.5, 16.28], [-2.53, 9.58, 16.28], [-8.63, 6.08, 16.91], [-2.17, 6.08, 16.91], [-5.22, 6.93, 17.53], [1.24, 6.93, 17.53], [0.73, 4.53, 19.48], [-4.38, 7.97, 19.48], [0.15, 1.6, 19.48], [-4.75, 10.32, 19.48], [-5.73, 4.53, 19.48], [-2.21, 1.89, 19.48], [-2.02, 7.69, 19.48], [-2.57, 4.23, 19.48], [-5.22, 6.93, 21.43], [1.24, 6.93, 21.43], [-8.54, 6.18, 22.15], [-2.17, 6.07, 22.06], [-0.21, 3.52, 22.64], [-2.58, 9.64, 22.59], [-4.89, 8.41, 24.24], [0.42, 4.68, 24.63], [-7.23, 6.67, 24.98], [2.7, 5.18, 24.81], [-2.29, 2.18, 24.45], [-6.26, 4.55, 24.66], [-0.62, 6.83, 24.53], [-3.9, 4.94, 24.54], [-0.51, 3.55, 26.51], [-2.76, 9.25, 26.42], [-2.29, 6.14, 26.77], [-3.03, 5.36, 43.33], [-2.66, 2.83, 42.42], [-4.11, 3.84, 40.26], [-1.59, 4.34, 40.29], [-3.03, 5.35, 38.13], [-2.67, 2.82, 37.28], [-3.04, 5.36, 35.32], [-2.67, 2.82, 34.46], [-4.11, 3.83, 32.3], [-1.58, 4.33, 32.29], [-3.07, 5.33, 30.22], [-2.69, 2.84, 29.18], [-0.16, 3.33, 43.33], [0.21, 0.8, 42.42], [-1.23, 1.81, 40.26], [1.28, 2.32, 40.29], [-0.16, 3.33, 38.13], [0.21, 0.79, 37.28], [-0.16, 3.33, 35.32], [0.21, 0.79, 34.46], [-1.22, 1.81, 32.26], [1.27, 2.32, 32.27], [-0.14, 3.32, 30.05], [0.21, 0.78, 29.17], [-5.91, 7.39, 43.33], [-5.54, 4.85, 42.42], [-6.98, 5.86, 40.26], [-4.47, 6.37, 40.29], [-5.91, 7.38, 38.13], [-5.54, 4.85, 37.28], [-5.91, 7.38, 35.32], [-5.54, 4.85, 34.46], [-6.99, 5.86, 32.27], [-4.49, 6.37, 32.32], [-5.93, 7.37, 30.12], [-5.5, 4.88, 29.21], [-0.89, 8.4, 43.33], [-0.52, 5.87, 42.42], [-1.96, 6.88, 40.26], [0.55, 7.38, 40.29], [-0.89, 8.4, 38.13], [-0.52, 5.86, 37.28], [-0.89, 8.4, 35.32], [-0.52, 5.86, 34.46], [-1.96, 6.88, 32.3], [0.55, 7.38, 32.29], [-0.88, 8.42, 30.15], [-0.54, 5.93, 29.22], [1.99, 6.37, 43.33], [2.36, 3.84, 42.42], [0.91, 4.85, 40.26], [3.43, 5.36, 40.29], [1.99, 6.37, 38.13], [2.35, 3.84, 37.28], [1.98, 6.37, 35.32], [2.35, 3.84, 34.46], [0.92, 4.85, 32.26], [3.43, 5.35, 32.28], [2.01, 6.37, 30.11], [2.38, 3.84, 29.17], [-3.77, 10.43, 43.33], [-3.4, 7.89, 42.42], [-4.84, 8.9, 40.26], [-2.33, 9.41, 40.29], [-3.77, 10.42, 38.13], [-3.4, 7.89, 37.28], [-3.77, 10.42, 35.32], [-3.4, 7.89, 34.46], [-4.84, 8.91, 32.27], [-2.34, 9.41, 32.28], [-3.77, 10.43, 30.08], [-3.42, 7.79, 29.23]], "largest_force_eV_per_A": 0.014}, "notes_on_the_results": {"warnings": ["ZrSiS has few states at its Fermi level, which its faces, strain or doping can therefore move, and it's calculated without spin–orbit coupling."]}, "run_times": ["structure search with the learned potential PET-MAD and D3 (128 atoms): 218 s on 16 vCPUs (AMD EPYC).", "r²SCAN+rVV10 potentials and edges of a bulk crystal in our DFT code (14 atoms): 10 s on 16 vCPUs (AMD EPYC).", "HSE06 band edges of a bulk crystal in our DFT code (14 atoms): 34 s on 16 vCPUs (AMD EPYC).", "r²SCAN+rVV10 relaxation of a slab in our DFT code, 3 runs (56 to 128 atoms): 39 to 205 s each on 16 vCPUs (AMD EPYC).", "r²SCAN+rVV10 single point of a slab in our DFT code (128 atoms): 488 s on 60 vCPUs (AMD EPYC).", "r²SCAN+rVV10 single point of a slab in our DFT code, 2 runs (56 to 72 atoms): 127 to 571 s each on 16 vCPUs (AMD EPYC, Intel Xeon)."]}